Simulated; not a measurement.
{"formula": "CsCaCuH4", "space_group": "P2_1/m", "property": "band gap", "method": {"name": "HSE06, without phonons or spin–orbit coupling, but for the values that name the coupling", "program": "dft", "known_error": "In our tests on 80 compounds of Cu or Ag, HSE06 missed the measured gap by 0.35 eV on average, and was usually too narrow."}, "notes": ["HSE06's band edges were sought on its k-mesh, at points where the ground state's bands lie at or near their edges, and where its own levels pointed to a narrower gap. So a place that symmetry doesn't fix is usually taken from those bands, and is only rough.", "Coordinates of k are in the reciprocal axes of the conventional cell."], "structure": {"cell": {"a": 5.255, "b": 5.468, "c": 8.066, "beta": 98.73}, "sites": [["Cs", "2e", 0.2436, 0.25, 0.4047], ["Ca", "2e", 0.7178, 0.25, 0.9823], ["Cu", "2e", 0.1932, 0.25, 0.8323], ["H", "2e", 0.1871, 0.25, 0.0323], ["H", "2e", 0.9049, 0.25, 0.7314], ["H", "4f", 0.3673, 0.0154, 0.7985]], "relaxed_in": "r²SCAN", "starting_structure": "a guess, made by putting other elements into another crystal's structure, and relaxing or resizing it with learned potentials"}, "values": {"band_gap_eV": 3.42, "gap_type": "indirect", "valence_top_at": "zone-boundary point k = (0.5, 0, 0)", "conduction_bottom_at": "Γ", "least_direct_gap_eV": 3.79, "least_direct_gap_at": "near k = (0.33, 0.33, 0)", "band_gap_with_spin_orbit_eV": 3.41}, "ground_state": {"method": "r²SCAN", "program": "dft", "energy_above_hull_meV_per_atom": 0, "band_gap_eV": 2.55, "magnetic_order": "none"}, "notes_on_the_results": {"notes": ["The gap with spin–orbit coupling is HSE06's, less the 0.01 eV that the coupling takes from the gap in r²SCAN on this structure."]}, "run_times": {"this_property": ["HSE06 single point with band energies (14 atoms, 54 k-points, bands at 7 k-points): 15 s on 16 vCPUs (AMD EPYC).", "r²SCAN+SOC single point with band energies (14 atoms, 48 k-points, with a search for the band edges over many further k-points): 8 s on 16 vCPUs (AMD EPYC).", "Together these used 6.1 vCPU-minutes.", "Of these, the runs added for a study of the band edges with spin–orbit coupling (methods run: r²SCAN+SOC) used 2.1 vCPU-minutes.", "A calculation may also rest on runs that weren't added for it."]}}